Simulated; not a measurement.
{"series": "Adsorption of compounds of Mo on bare monoclinic ZrO₂(-111)", "what_changes": "the ligands", "about": "These values are gathered from the members' own records, and the series may have further members that aren't given here. A pair of members is compared in the methods that have both. The methods disagree on it if two put it in opposite orders, each by more than any stated margin, and it's otherwise too close to tell if one is within that margin. Signs are counted likewise. A percentage is null where the mean size is within the margin. Agreement between methods doesn't show that they're right.", "quantities": [{"quantity": "adsorption energy, in eV", "methods_and_checks": ["Plane-wave PAW DFT, with one adsorbate in a periodic slab's cell. A learned potential proposed the poses, r²SCAN+rVV10 relaxed the best, and the other functionals took its lowest structure, which they relaxed again on metals and left as it was elsewhere, so another form may be lower in them. Each value is for the lowest structure found in which the adsorbate stays whole, counted from the clean slab and the free adsorbate, and is negative for binding. A member that reacted in every start, or in effect in its lowest structure, is missing. Reactions weren't searched for and no barrier was calculated, so a member with no remark on a lower product may be only metastable too. Members can also differ in their cell, as each one's coverage shows, and unlike surfaces in their slab's thickness and in how fully they're ended."], "members": [{"member": "MoO2Cl2", "note": "0.8 per nm²; Mo bonded to the surface's O at 1.86 Å; the search also met a lower product of a reaction, at -3.21 eV in r²SCAN+rVV10; its class is unchecked against measurements", "r²SCAN+rVV10": -2.96, "rev-vdW-DF2": -2.47, "RPBE-D3": -2.1, "HSE06-D3": -3.12, "ωB97M-V": -3.05}, {"member": "MoOCl4", "note": "0.8 per nm²; Mo bonded to the surface's O at 1.83 Å, with 1 Mo–Cl bond much stretched; its class is unchecked against measurements; its own record has a doubt", "r²SCAN+rVV10": -3.04, "rev-vdW-DF2": -2.61, "RPBE-D3": -2.7, "HSE06-D3": -3.43, "ωB97M-V": -3.26}, {"member": "MoCl5", "note": "0.8 per nm²; Mo bonded to the surface's O at 1.79 Å; the search also met a lower product of a reaction, at -3.79 eV in r²SCAN+rVV10; its class is unchecked against measurements", "r²SCAN+rVV10": -3.54, "rev-vdW-DF2": -3.02, "RPBE-D3": -2.92, "HSE06-D3": -3.82, "ωB97M-V": -3.81}, {"member": "Mo(CO)6", "note": "0.8 per nm²; O bonded to the surface's Zr at 2.20 Å; its class is unchecked against measurements", "r²SCAN+rVV10": -1.41, "rev-vdW-DF2": -0.99, "RPBE-D3": -0.55, "HSE06-D3": -1.56, "ωB97M-V": -1.27}], "agreement": {"margin": 0.05, "all methods": {"on_each_member's_sign": {"agree": 4, "disagree": 0}, "on_each_pair's_order": {"agree": 6, "disagree": 0}}, "rev-vdW-DF2 against r²SCAN+rVV10": {"on_each_member's_sign": {"agree": 4, "disagree": 0}, "on_each_pair's_order": {"agree": 6, "disagree": 0}, "mean_difference": 0.465, "mean_absolute_difference_as_percent_of_the_mean_size": 17.0, "mean_absolute_difference_in_changes_between_members_as_percent_of_their_mean_size": 5.6}, "RPBE-D3 against r²SCAN+rVV10": {"on_each_member's_sign": {"agree": 4, "disagree": 0}, "on_each_pair's_order": {"agree": 6, "disagree": 0}, "mean_difference": 0.67, "mean_absolute_difference_as_percent_of_the_mean_size": 24.5, "mean_absolute_difference_in_changes_between_members_as_percent_of_their_mean_size": 27.8}, "HSE06-D3 against r²SCAN+rVV10": {"on_each_member's_sign": {"agree": 4, "disagree": 0}, "on_each_pair's_order": {"agree": 6, "disagree": 0}, "mean_difference": -0.245, "mean_absolute_difference_as_percent_of_the_mean_size": 8.9, "mean_absolute_difference_in_changes_between_members_as_percent_of_their_mean_size": 13.0}, "ωB97M-V against r²SCAN+rVV10": {"on_each_member's_sign": {"agree": 4, "disagree": 0}, "on_each_pair's_order": {"agree": 6, "disagree": 0}, "mean_difference": -0.11, "mean_absolute_difference_as_percent_of_the_mean_size": 6.6, "mean_absolute_difference_in_changes_between_members_as_percent_of_their_mean_size": 21.0}}}]}